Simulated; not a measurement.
{"subject": "A substitution in water: the Ge–O bond of Ge(SiH₃)₃–OH, attacked in water by water, with 3 further water molecules", "context": "The cluster is a free molecule that stands for one site of SiGe, with no lattice to hold it. The etchant is met in rinses and every aqueous bath. Clusters and etchants are crossed systematically, so this needn't be a workable etch, and one step's rate isn't a film's etch rate.", "cluster_smiles": "[SiH3][Ge:1]([SiH3])([SiH3])[OH:2]", "etchant_smiles": "[OH2:3]", "numbered_atoms": "1 is the centre, 2 leaves it, and 3 or an atom like it attacks. Protons on N, O, S and halogens are free to move, so the names are of the starting forms.", "total_charge": 0, "method": {"search": "A learned potential (OrbMol-v2), with a correction for the solvent that we fitted to DFT, searched at random for the complexes, intermediates and saddles, with protons passing directly or by way of the other molecules. It kept only paths on which the named etchant breaks the named bond, though a water may bind the centre too, and which leave the cluster's other bonds whole. So an attack by another of the molecules, on another bond or on a capping group may be faster. Most of that search ran on a quicker network that we taught to copy the potential, which then refined the lowest. All structures are closed shells, so no path by way of radicals, or of the solid's own electrons and holes, was searched.", "structures_and_vibrations": "B3LYP-D4 in PySCF, in a C-PCM continuum of water with SMD's radii (but at least 2 Å for metals), then converged the lowest candidates, followed each saddle downhill to both its ends by relaxations in short steps, and gave the vibrations, by differences of its forces. Its basis is def2-SVP on H to F, and def2-TZVP on heavier atoms without the main groups' f functions, with diffuse functions on N, chalcogens and halogens. Every structure, vibration and energy here is from DFT or beyond. ", "energies": "Final energies are single points by PySCF, in the def2-TZVPD basis with density fitting, in SMD's continuum of water at 25 °C, with SMD18's radii for Br and I and at least 2 Å for each metal. Elements past Kr have def2's scalar-relativistic core potentials, and there is no other relativity, no spin–orbit coupling and no counterpoise correction. The second continuum is C-PCM, with 1.2 times the van der Waals radii (1.32 Å for H, and at least 2.4 Å for metals) and no surface tensions. The values in a vacuum are on the same structures. There most ions with two or more negative charges don't bind their last electrons, which only the basis holds in.", "charges_and_bond_orders": "Charges, Wiberg's bond orders (both in intrinsic atomic orbitals) and frontier levels are ωB97M-V's in SMD. Atoms are numbered by their lines in that point's own structure, and angles are in degrees.", "free_energies": "A free energy adds to each method's energy the zero-point and thermal terms of a rigid rotor and harmonic oscillator, with Grimme's free-rotor entropy for soft modes, at 1 mol/L. Each state is the lowest arrangement that was found for it, with no symmetry number or entropy of conformers, so values are for one bond. Changes of conformer and of hydrogen bonds, the moves of protons away from an intermediate's centre or within the reactants' and products' complexes, and a metal's uptake of water are all taken to be fast.", "barriers_and_rates": "The barrier is the largest rise in free energy along the path, from the separate reactants, their complex, or any intermediate that is reached before that rise's top. B3LYP-D4, with estimated thermal terms, judges which minima off the path are so reached. But where such a minimum seemed deep enough to raise the barrier, and its way in lay within about 30 kJ/mol of that top, ωB97M-V at 25 °C settles it for all methods. Every method's barrier is along the path that is lowest by ωB97M-V, which needn't be its own lowest. Rates are Eyring's, with no tunnelling or recrossing. The continuum is that of pure water at 25 °C at every temperature, which is a rough stand-in for a hot or concentrated bath, and its own entropy is counted in the energy. Bringing molecules together costs a gas's entropy here, so a barrier from the separate reactants probably grows too fast with temperature, by roughly 15 kJ/mol in 100 K, and these rates give no reliable activation energy."}, "known_errors": "These calculations missed their check against measurements, in every method. On 31 measured rates of molecules in water, ωB97M-V's barriers are 13 kJ/mol (17%) off on average, which is over a hundredfold in rate. It orders 49 of 53 clearly different pairs of molecules' rates rightly, but its differences are about as far off as the measured ones are large. Against 19 etch rates of Si, Ge and their compounds, each taken as one site's barrier, it's 27 kJ/mol (30%) off, and orders only 16 of 21 clear pairs rightly, so it doesn't predict selectivities. Its 22 activation energies are 30 kJ/mol (51%) too low on average. No molecule tested an oxidation, fluoride's attack on Si, or any bond of Si or Ge but Si–O, and nothing tested HfO₂, ZrO₂, a low-k film or any III–V compound but AlN. In our own tests, three new searches in place of the one, with an earlier and less thorough way of following them up, moved 102 barriers by 4 kJ/mol (6%) on average, 13 of them by over 10, and by at most 26. Converging and vibrating the structures again in a triple-zeta basis on every atom moved 21 smaller cases' barriers by 1.2 kJ/mol (1.4%) on average, and by at most 4. The forces leave out the grid's response. Adding it, on a finer grid, moved 34 structures' free energies by 0.3 kJ/mol on average (0.4% of a typical barrier), and by at most 3.", "separate_reactants": {"about": "The zero of every level is the cluster alone at 1 mol/L, and the etchant together with its waters at 13.8 mol/L, which is pure water's 55.3 shared among such clusters, each in the continuum.", "cluster": {"centre": "Ge2", "centre's_charge": 0.33, "centre's_neighbours": [{"atoms": "Ge2–O1", "group": "OH, which leaves", "length_ang": 1.852, "bond_order": 0.73, "charge": -0.89, "hydrogen_bonds_accepted": 0}, {"atoms": "Ge2–Si3", "group": "SiH₃", "length_ang": 2.396, "bond_order": 0.97, "charge": 0.44, "angle_from_the_leaving_atom": 102}, {"atoms": "Ge2–Si4", "group": "SiH₃", "length_ang": 2.404, "bond_order": 0.96, "charge": 0.42, "angle_from_the_leaving_atom": 107}, {"atoms": "Ge2–Si5", "group": "SiH₃", "length_ang": 2.404, "bond_order": 0.96, "charge": 0.42, "angle_from_the_leaving_atom": 107}], "highest_filled_eV": -9.252, "lowest_empty_eV": 0.746}, "etchant_with_its_waters": {"molecules": "4 H₂O", "highest_filled_eV": -11.552}}, "mechanism": "direct: no adduct of the new group was found to lie on the path", "lowest_path_found": [{"point": "the reactants' complex", "molecules": "GeSi₃H₁₀O + 4 H₂O", "free_energy_at_25_C_kJ_per_mol": {"ωB97M-V": 14.5, "PBE0-D3(BJ)": 9.2, "r²SCAN-D4": 10.5, "LC-ωPBE-D3(BJ)": 12.9, "ωB97M-V in C-PCM": 15.5}, "energy_without_thermal_terms_by_ωB97M-V_kJ_per_mol": -33.1, "centre": "Ge2", "centre's_charge": 0.31, "centre's_neighbours": [{"atoms": "Ge2–O5", "group": "OH, which leaves", "length_ang": 1.849, "bond_order": 0.73, "charge": -0.85, "hydrogen_bonds_accepted": 1}, {"atoms": "Ge2–Si1", "group": "SiH₃", "length_ang": 2.403, "bond_order": 0.96, "charge": 0.43, "angle_from_the_leaving_atom": 107}, {"atoms": "Ge2–Si3", "group": "SiH₃", "length_ang": 2.397, "bond_order": 0.97, "charge": 0.44, "angle_from_the_leaving_atom": 103}, {"atoms": "Ge2–Si4", "group": "SiH₃", "length_ang": 2.405, "bond_order": 0.96, "charge": 0.41, "angle_from_the_leaving_atom": 108}]}, {"point": "saddle 1", "what": "Between the two ends of its descents, Ge2–O9 forms, Ge2–O5 breaks, H20 moves from O6 to O8, H22 moves from O7 to O5, H25 moves from O8 to O7 and H26 moves from O9 to O6.", "unstable_mode_per_cm": "203i", "that_mode_mostly_changes": ["O8–H20", "O6–H20"], "free_energy_at_25_C_kJ_per_mol": {"ωB97M-V": 107.4, "PBE0-D3(BJ)": 107.8, "r²SCAN-D4": 98.3, "LC-ωPBE-D3(BJ)": 108.3, "ωB97M-V in C-PCM": 109.0}, "energy_without_thermal_terms_by_ωB97M-V_kJ_per_mol": 64.8, "centre": "Ge2", "centre's_charge": 0.24, "centre's_neighbours": [{"atoms": "Ge2–O5", "group": "OH₂, which leaves", "length_ang": 2.301, "bond_order": 0.27, "charge": -0.73, "hydrogen_bonds_accepted": 0}, {"atoms": "Ge2–Si1", "group": "SiH₃", "length_ang": 2.401, "bond_order": 0.96, "charge": 0.49, "angle_from_the_leaving_atom": 85}, {"atoms": "Ge2–Si3", "group": "SiH₃", "length_ang": 2.4, "bond_order": 0.97, "charge": 0.46, "angle_from_the_leaving_atom": 88}, {"atoms": "Ge2–Si4", "group": "SiH₃", "length_ang": 2.402, "bond_order": 0.97, "charge": 0.46, "angle_from_the_leaving_atom": 93}, {"atoms": "Ge2–O9", "group": "OH₂", "length_ang": 2.152, "bond_order": 0.36, "charge": -0.72, "hydrogen_bonds_accepted": 0, "angle_from_the_leaving_atom": 170}], "other_changing_bonds": [{"atoms": "O6–H20", "length_ang": 1.106, "bond_order": 0.55}, {"atoms": "O6–H26", "length_ang": 1.506, "bond_order": 0.21}, {"atoms": "O7–H25", "length_ang": 1.033, "bond_order": 0.65}, {"atoms": "O8–H20", "length_ang": 1.365, "bond_order": 0.32}, {"atoms": "O8–H25", "length_ang": 1.546, "bond_order": 0.2}, {"atoms": "O9–H26", "length_ang": 1.041, "bond_order": 0.63}], "other_imaginary_modes_counted_as_real_per_cm": ["87i"]}, {"point": "the products' complex", "molecules": "GeSi₃H₁₀O + 4 H₂O", "free_energy_at_25_C_kJ_per_mol": {"ωB97M-V": 12.0, "PBE0-D3(BJ)": 6.9, "r²SCAN-D4": 8.2, "LC-ωPBE-D3(BJ)": 9.9, "ωB97M-V in C-PCM": 13.2}, "energy_without_thermal_terms_by_ωB97M-V_kJ_per_mol": -33.3, "centre": "Ge2", "centre's_charge": 0.31, "centre's_neighbours": [{"atoms": "Ge2–O5", "group": "OH₂, which leaves", "length_ang": 4.923, "bond_order": 0, "charge": -0.79, "hydrogen_bonds_accepted": 1}, {"atoms": "Ge2–Si1", "group": "SiH₃", "length_ang": 2.405, "bond_order": 0.96, "charge": 0.41}, {"atoms": "Ge2–Si3", "group": "SiH₃", "length_ang": 2.397, "bond_order": 0.97, "charge": 0.44}, {"atoms": "Ge2–Si4", "group": "SiH₃", "length_ang": 2.402, "bond_order": 0.96, "charge": 0.43}, {"atoms": "Ge2–O6", "group": "OH", "length_ang": 1.85, "bond_order": 0.73, "charge": -0.85, "hydrogen_bonds_accepted": 1}], "imaginary_modes_counted_as_real_per_cm": ["4i"]}], "barrier": {"at_25_C_kJ_per_mol": {"ωB97M-V": 107.4, "PBE0-D3(BJ)": 107.8, "r²SCAN-D4": 98.3, "LC-ωPBE-D3(BJ)": 108.3, "ωB97M-V in C-PCM": 109.0}, "range_over_the_methods_kJ_per_mol": 10.7, "that_range_as_percent_of_ωB97M-V's_barrier": 10, "by_ωB97M-V_it_runs": "from the separate reactants to saddle 1", "its_parts_by_ωB97M-V_kJ_per_mol": {"energy_in_a_vacuum": 70.3, "the_continuum": -5.6, "zero_point_energy": -3.7, "thermal_enthalpy": -2.4, "minus_T_times_entropy": 48.8}, "the_same_rise_by_the_structures'_B3LYP-D4_kJ_per_mol": 100.1}, "rates": [{"celsius": 25, "barrier_by_ωB97M-V_kJ_per_mol": 107.4, "log10_of_the_rate_per_second_in_pure_water": {"ωB97M-V": -6.0, "PBE0-D3(BJ)": -6.1, "r²SCAN-D4": -4.4, "LC-ωPBE-D3(BJ)": -6.2, "ωB97M-V in C-PCM": -6.3}}, {"celsius": 80, "barrier_by_ωB97M-V_kJ_per_mol": 116.8, "log10_of_the_rate_per_second_in_pure_water": {"ωB97M-V": -4.4, "PBE0-D3(BJ)": -4.5, "r²SCAN-D4": -3.1, "LC-ωPBE-D3(BJ)": -4.6, "ωB97M-V in C-PCM": -4.7}}, {"celsius": 160, "barrier_by_ωB97M-V_kJ_per_mol": 130.7, "log10_of_the_rate_per_second_in_pure_water": {"ωB97M-V": -2.8, "PBE0-D3(BJ)": -2.9, "r²SCAN-D4": -1.7, "LC-ωPBE-D3(BJ)": -2.9, "ωB97M-V in C-PCM": -3.0}}], "another_path": {"mechanism": "associative: the centre takes a new group, and the bond breaks afterwards", "points": ["the reactants' complex", {"point": "saddle 2", "what": "Between the two ends of its descents, Ge2–O9 forms, H21 moves from O6 to O8 and H25 moves from O8 to O5.", "unstable_mode_per_cm": "240i", "that_mode_mostly_changes": ["O6–H21", "O8–H21"], "free_energy_at_25_C_kJ_per_mol": {"ωB97M-V": 107.3, "PBE0-D3(BJ)": 107.9, "r²SCAN-D4": 97.8, "LC-ωPBE-D3(BJ)": 108.0, "ωB97M-V in C-PCM": 107.9}, "energy_without_thermal_terms_by_ωB97M-V_kJ_per_mol": 60.6, "note": "By ωB97M-V, with the thermal terms, it lies under a neighbouring minimum, and so is no barrier from that side.", "centre": "Ge2", "centre's_charge": 0.25, "centre's_neighbours": [{"atoms": "Ge2–O5", "group": "OH₂, which leaves", "length_ang": 2.147, "bond_order": 0.37, "charge": -0.72, "hydrogen_bonds_accepted": 0}, {"atoms": "Ge2–Si1", "group": "SiH₃", "length_ang": 2.4, "bond_order": 0.97, "charge": 0.46, "angle_from_the_leaving_atom": 93}, {"atoms": "Ge2–Si3", "group": "SiH₃", "length_ang": 2.398, "bond_order": 0.96, "charge": 0.48, "angle_from_the_leaving_atom": 88}, {"atoms": "Ge2–Si4", "group": "SiH₃", "length_ang": 2.403, "bond_order": 0.97, "charge": 0.46, "angle_from_the_leaving_atom": 96}, {"atoms": "Ge2–O9", "group": "OH₂", "length_ang": 2.313, "bond_order": 0.26, "charge": -0.73, "hydrogen_bonds_accepted": 0, "angle_from_the_leaving_atom": 171}], "other_changing_bonds": [{"atoms": "O5–H25", "length_ang": 1.045, "bond_order": 0.62}, {"atoms": "O6–H21", "length_ang": 1.355, "bond_order": 0.32}, {"atoms": "O8–H21", "length_ang": 1.11, "bond_order": 0.54}, {"atoms": "O8–H25", "length_ang": 1.492, "bond_order": 0.22}]}, {"point": "intermediate 1", "what": "an adduct", "molecules": "GeSi₃H₁₃O₂⁺ + OH⁻ + 2 H₂O", "free_energy_at_25_C_kJ_per_mol": {"ωB97M-V": 109.6, "PBE0-D3(BJ)": 111.2, "r²SCAN-D4": 101.7, "LC-ωPBE-D3(BJ)": 111.0, "ωB97M-V in C-PCM": 110.8}, "energy_without_thermal_terms_by_ωB97M-V_kJ_per_mol": 58.8, "centre": "Ge2", "centre's_charge": 0.25, "centre's_neighbours": [{"atoms": "Ge2–O5", "group": "OH₂, which leaves", "length_ang": 2.187, "bond_order": 0.34, "charge": -0.72, "hydrogen_bonds_accepted": 0}, {"atoms": "Ge2–Si1", "group": "SiH₃", "length_ang": 2.4, "bond_order": 0.97, "charge": 0.46, "angle_from_the_leaving_atom": 92}, {"atoms": "Ge2–Si3", "group": "SiH₃", "length_ang": 2.401, "bond_order": 0.97, "charge": 0.46, "angle_from_the_leaving_atom": 95}, {"atoms": "Ge2–Si4", "group": "SiH₃", "length_ang": 2.398, "bond_order": 0.96, "charge": 0.49, "angle_from_the_leaving_atom": 88}, {"atoms": "Ge2–O9", "group": "OH₂", "length_ang": 2.266, "bond_order": 0.29, "charge": -0.73, "hydrogen_bonds_accepted": 0, "angle_from_the_leaving_atom": 172}]}, {"point": "saddle 3", "what": "Between the two ends of its descents, Ge2–O5 breaks, H20 moves from O6 to O8 and H26 moves from O9 to O6.", "unstable_mode_per_cm": "113i", "that_mode_mostly_changes": ["O8–H20", "O6–H26", "O6–H20"], "free_energy_at_25_C_kJ_per_mol": {"ωB97M-V": 109.3, "PBE0-D3(BJ)": 110.3, "r²SCAN-D4": 100.3, "LC-ωPBE-D3(BJ)": 110.0, "ωB97M-V in C-PCM": 110.0}, "energy_without_thermal_terms_by_ωB97M-V_kJ_per_mol": 59.1, "note": "By ωB97M-V, with the thermal terms, it lies under a neighbouring minimum, and so is no barrier from that side.", "centre": "Ge2", "centre's_charge": 0.25, "centre's_neighbours": [{"atoms": "Ge2–O5", "group": "OH₂, which leaves", "length_ang": 2.331, "bond_order": 0.25, "charge": -0.74, "hydrogen_bonds_accepted": 0}, {"atoms": "Ge2–Si1", "group": "SiH₃", "length_ang": 2.399, "bond_order": 0.97, "charge": 0.46, "angle_from_the_leaving_atom": 89}, {"atoms": "Ge2–Si3", "group": "SiH₃", "length_ang": 2.402, "bond_order": 0.97, "charge": 0.46, "angle_from_the_leaving_atom": 90}, {"atoms": "Ge2–Si4", "group": "SiH₃", "length_ang": 2.398, "bond_order": 0.96, "charge": 0.48, "angle_from_the_leaving_atom": 84}, {"atoms": "Ge2–O9", "group": "OH₂", "length_ang": 2.138, "bond_order": 0.38, "charge": -0.72, "hydrogen_bonds_accepted": 0, "angle_from_the_leaving_atom": 172}], "other_changing_bonds": [{"atoms": "O6–H20", "length_ang": 1.093, "bond_order": 0.56}, {"atoms": "O6–H26", "length_ang": 1.492, "bond_order": 0.22}, {"atoms": "O8–H20", "length_ang": 1.386, "bond_order": 0.3}, {"atoms": "O9–H26", "length_ang": 1.045, "bond_order": 0.62}]}, "the products' complex"], "barrier_at_25_C_kJ_per_mol": {"ωB97M-V": 109.6, "PBE0-D3(BJ)": 111.2, "r²SCAN-D4": 101.7, "LC-ωPBE-D3(BJ)": 111.0, "ωB97M-V in C-PCM": 110.8}}, "starts_in_the_search": 8864, "series": ["Ge–OH, with H or SiH₃ on the centre, in which what changes is the number of SiH₃ groups on the centre", "Ge(SiH₃)₃–OH with each etchant"], "structures_ang": {"the separate cluster": ["O 1.787 0.954 -0.810", "Ge 0.280 0.121 -0.129", "Si 0.754 -2.191 -0.544", "Si 0.159 0.656 2.212", "Si -1.613 0.937 -1.366", "H 1.730 1.917 -0.717", "H 2.006 -2.586 0.151", "H -0.370 -3.017 -0.034", "H 0.911 -2.425 -2.002", "H 1.381 0.179 2.909", "H 0.044 2.127 2.390", "H -1.032 0.000 2.812", "H -1.741 2.407 -1.185", "H -2.851 0.278 -0.875", "H -1.443 0.642 -2.812"], "the reactants' complex": ["Si -0.485 3.085 1.329", "Ge -1.080 0.889 0.555", "Si -3.258 0.175 1.257", "Si -0.745 0.626 -1.812", "O 0.035 -0.299 1.428", "O 3.058 -0.701 -1.508", "O 1.334 -2.811 -1.686", "O 2.625 0.398 0.953", "O -0.248 -2.812 0.529", "H -1.329 4.103 0.651", "H 0.944 3.353 1.018", "H -0.686 3.184 2.798", "H -3.364 0.243 2.737", "H -4.285 1.063 0.652", "H -3.502 -1.222 0.816", "H -1.698 1.510 -2.533", "H 0.641 1.003 -2.192", "H -0.993 -0.782 -2.215", "H -0.142 -1.898 0.911", "H 2.769 -0.057 -2.173", "H 2.805 0.033 0.048", "H 0.726 -2.685 -2.429", "H 2.419 -1.455 -1.594", "H 2.654 1.361 0.846", "H 0.985 -0.057 1.278", "H 0.068 -3.415 1.218", "H 0.752 -2.833 -0.882"], "saddle 1": ["Si 0.180 2.120 -0.768", "Ge 0.039 0.372 0.872", "Si -0.167 -2.018 0.786", "Si -0.152 1.198 3.119", "O -2.230 0.513 0.517", "O 2.370 -0.849 -1.422", "O -2.201 -0.561 -1.885", "O 0.253 -0.627 -2.675", "O 2.189 0.297 0.833", "H 1.449 2.041 -1.524", "H -0.981 2.139 -1.683", "H 0.181 3.381 0.022", "H -0.433 -2.554 -0.565", "H 1.089 -2.600 1.321", "H -1.292 -2.380 1.688", "H 0.994 0.702 3.924", "H -1.420 0.707 3.714", "H -0.149 2.683 3.127", "H -2.807 0.014 1.117", "H 1.423 -0.777 -1.987", "H 2.578 -1.793 -1.353", "H -2.339 0.104 -0.401", "H -2.670 -0.006 -2.526", "H 0.333 -1.099 -3.516", "H -1.222 -0.589 -2.212", "H 2.373 -0.200 -0.063", "H 2.613 -0.218 1.540"], "the products' complex": ["Si 0.459 0.151 1.974", "Ge -0.823 -1.213 0.464", "Si -3.184 -0.988 0.812", "Si -0.051 -3.486 0.382", "O 2.943 1.754 -0.655", "O -0.599 -0.521 -1.237", "O 0.818 3.463 -0.647", "O -1.401 2.053 -1.351", "O 2.076 -0.583 -1.765", "H 1.914 -0.033 1.744", "H 0.114 1.583 1.783", "H 0.141 -0.241 3.372", "H -3.569 0.444 0.710", "H -3.931 -1.765 -0.209", "H -3.533 -1.492 2.165", "H -0.185 -4.113 1.723", "H -0.846 -4.264 -0.603", "H 1.378 -3.509 -0.024", "H 0.362 -0.538 -1.482", "H 2.431 -1.312 -1.234", "H -1.119 1.098 -1.323", "H 2.174 2.381 -0.636", "H 3.185 1.627 0.274", "H 0.927 4.160 -1.312", "H -2.096 2.125 -0.679", "H 2.423 0.241 -1.336", "H -0.008 2.979 -0.910"], "saddle 2": ["Si -1.819 -0.188 -1.200", "Ge -0.181 0.887 0.187", "Si 1.854 0.114 1.192", "Si -0.845 3.085 0.896", "O 0.976 1.527 -1.504", "O 1.009 -2.410 -0.617", "O -0.772 -2.547 1.248", "O 1.495 -0.777 -2.398", "O -1.202 -0.071 2.028", "H -1.536 -1.613 -1.475", "H -1.877 0.562 -2.481", "H -3.130 -0.072 -0.510", "H 2.895 -0.148 0.174", "H 1.653 -1.057 2.071", "H 2.317 1.251 2.037", "H 0.074 3.581 1.951", "H -2.227 3.030 1.438", "H -0.808 4.015 -0.261", "H 0.509 2.078 -2.153", "H 1.859 -2.748 -0.302", "H 1.271 -1.519 -1.604", "H -0.407 -3.110 1.946", "H -0.041 -2.500 0.521", "H 0.976 -1.034 -3.174", "H 1.214 0.626 -1.977", "H -2.153 0.095 2.128", "H -1.103 -1.057 1.838"], "intermediate 1": ["Si 1.612 0.252 -1.388", "Ge -0.494 0.697 -0.327", "Si -1.619 2.622 -1.218", "Si -1.624 -0.323 1.525", "O -1.518 -0.734 -1.626", "O 2.005 -0.032 2.110", "O -0.269 -2.838 -0.846", "O 0.963 -2.183 1.250", "O 0.556 1.951 1.242", "H 2.500 1.418 -1.148", "H 2.276 -0.983 -0.920", "H 1.344 0.141 -2.846", "H -0.666 3.760 -1.282", "H -2.762 2.994 -0.346", "H -2.122 2.324 -2.583", "H -0.832 -0.261 2.772", "H -2.048 -1.707 1.219", "H -2.851 0.499 1.720", "H -1.435 -0.582 -2.581", "H 1.585 -0.925 1.753", "H 2.932 -0.041 1.831", "H -1.056 -1.628 -1.420", "H 0.399 -3.162 -1.468", "H 0.568 -2.654 1.996", "H 0.259 -2.567 0.035", "H 1.201 1.276 1.639", "H 1.096 2.685 0.907"], "saddle 3": ["Si 1.631 0.283 -1.358", "Ge -0.444 0.764 -0.253", "Si -1.600 2.647 -1.195", "Si -1.710 -0.425 1.399", "O -1.519 -0.667 -1.746", "O 1.882 -0.052 2.307", "O -0.086 -2.732 -0.945", "O 1.000 -2.141 1.305", "O 0.529 1.839 1.318", "H 2.417 1.545 -1.335", "H 2.422 -0.788 -0.716", "H 1.344 -0.080 -2.769", "H -3.017 2.647 -0.752", "H -1.552 2.563 -2.677", "H -0.948 3.907 -0.753", "H -1.055 -0.373 2.725", "H -2.010 -1.816 0.999", "H -3.000 0.314 1.496", "H -1.392 -0.467 -2.687", "H 1.501 -0.977 1.866", "H 2.822 -0.011 2.081", "H -1.014 -1.520 -1.568", "H 0.627 -3.037 -1.525", "H 0.573 -2.651 2.007", "H 0.361 -2.497 -0.041", "H 1.153 1.135 1.771", "H 1.083 2.590 1.047"]}, "run_times": ["search by a learned potential (OrbMol-v2) plus a model of solvation (27 atoms): 994 s on 32 vCPUs (Intel Xeon).", "convergence of saddles, with the descents to their ends, by B3LYP-D4 in C-PCM water, in PySCF, 4 runs (27 atoms): 370 to 779 s each on 8 vCPUs (AMD EPYC, Intel Xeon).", "relaxation of the lowest candidates by B3LYP-D4 in C-PCM water, in PySCF, 3 runs (27 atoms): 385 to 687 s each on 8 vCPUs (AMD EPYC, Intel Xeon).", "vibrations by B3LYP-D4 in C-PCM water, in PySCF, 7 runs (15 to 27 atoms): 193 to 1,162 s each on 16 vCPUs (AMD EPYC, Intel Xeon).", "search by a learned potential (OrbMol-v2) plus a model of solvation, 2 runs (12 to 15 atoms): 30 to 287 s each on 16 vCPUs (AMD EPYC).", "relaxation of the lowest candidates by B3LYP-D4 in C-PCM water, in PySCF, 3 runs (3 to 15 atoms): 17 to 133 s each on 4 vCPUs (AMD EPYC).", "vibrations by B3LYP-D4 in C-PCM water, in PySCF, 2 runs (3 to 12 atoms): 7 to 235 s each on 4 vCPUs (AMD EPYC, Intel Xeon).", "search by a learned potential (OrbMol-v2) plus a model of solvation (3 atoms): 10 s on 4 vCPUs (AMD EPYC).", "def2-TZVPD single points in PySCF, in four functionals in SMD water, and in ωB97M-V also in C-PCM and a vacuum, 9 runs (3 to 27 atoms): 18 to 909 s each on 4 vCPUs (AMD EPYC, Intel Xeon)."]}